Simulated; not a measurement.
{"material": "Pna2₁ MgGeN₂(010) on I-42d AgGaTe₂(101)", "family": "junctions of semiconductors and insulators", "design": {"substrate": "AgGaTe2", "film": "MgGeN2", "fit": 1}, "method": "One abrupt interface between two stoichiometric slabs in vacuum, at 0 K, with the film strained to the substrate. Indices are on the axes of each space group's standard setting. Each crystal was relaxed beforehand in r²SCAN+rVV10 in VASP. The learned potential PET-MAD ranked its faces and endings, and with D3 chose the arrangement, and but for magnetic metals and some other magnets set the film's thinning and inner displacements and each slab's far face, which DFT holds as they are. r²SCAN+rVV10 in our DFT code (PAW, 480 eV, dipole correction) relaxed up to 6 Å on each side of the interface, and the same atoms of each slab alone, for up to three pairs of endings. The values are those of the pair with the highest work of separation less the cost of its two cuts, which is the potential's less what the bare slabs gain in DFT. Band edges are those of the unstrained bulk crystals in HSE06, plus any spin–orbit shift from r²SCAN in VASP, lined up by the atoms' potentials in each slab's middle, and followed to the interface along any field there.", "check_against_measurements": {"summary": "The valence offsets were compared with published measurements on 103 pairs, whatever face was measured, and the conduction offsets on 40, many of them derived from measured gaps. They were 0.91 and 0.93 eV off (root mean square). Half of the valence offsets were within 0.38 eV, but 19 missed by over 1 eV, and the worst by 3.9 eV. Sorted afterwards, those with a face that is said to be made neutral by a partly filled plane, or with a warning of a field, did no better than predicting no change, and those with a gap of over 6 eV were about 1.2 eV off. The work and the dipole are unchecked. About a fifth of the library was added after this comparison: most of its magnets, ordered alloys and semimetals, every crystal of over 24 atoms, and those with Pr, Nd or a noble gas.", "properties": {"valence offset": {"bar": "missed, with a mean error in a change of 0.92 eV, against a bar of 0.35 and 1.76 for predicting no change", "least_change_taken_as_resolved": "0.95 eV"}, "conduction offset": {"bar": "missed, with a mean error in a change of 0.70 eV, against a bar of 0.35 and 1.42 for predicting no change", "least_change_taken_as_resolved": "0.95 eV"}}}, "known_limit": "Our DFT code often warns that a k-mesh, which is shifted off Γ, lacks the crystal's symmetry. For 107 bulk crystals with that warning, the HSE06 gaps were within 0.1 eV of VASP's. Its effect on the slabs is untested.", "warnings": ["Nothing tests how far the two crystals would react in time, or whether this interface could be grown. Other faces, endings or oxygen contents can give very different values."], "caution": "Some of these results are doubtful; see the notes after them.", "substrate": {"formula": "AgGaTe2", "space_group": "I-42d", "lattice_lengths_A": [6.32, 6.32, 12.068], "face": "(101)", "cells_in_the_ending": 1, "outer_planes_before_relaxing": "Ag, Te at 0.7 Å, Ag at 1.4 Å, Te at 2.2 Å", "on_the_relaxed_bare_face": "each element's outermost atom lies at a depth of 0.0 Å for Te, 0.7 Å for Ag and 2.4 Å for Ga", "hse06_gap_eV": 1.06, "r2scan_rvv10_gap_without_spin_orbit_coupling_eV": 0.77, "spin_orbit_coupling_included": true, "bare_ionisation_energy_eV": 5.11, "bare_electron_affinity_eV": 4.06}, "film": {"formula": "MgGeN2", "space_group": "Pna2_1", "lattice_lengths_A": [5.491, 6.593, 5.162], "face": "(010)", "cells_in_the_ending": 1, "outer_planes_before_relaxing": "MgGeN₂, MgGeN₂ at 1.8 Å", "on_the_relaxed_bare_face": "each element's outermost atom lies at a depth of 0.0 Å for N, 0.1 Å for Mg and 0.4 Å for Ge", "note": "The lattice lengths are the unstrained crystal's, and the bare levels the strained film's.", "hse06_gap_eV": 4.17, "r2scan_rvv10_gap_without_spin_orbit_coupling_eV": 3.33, "spin_orbit_coupling_included": true, "bare_ionisation_energy_eV": 6.54, "bare_electron_affinity_eV": 2.37}, "fit": "3 cells of MgGeN₂(010) on 2 of AgGaTe₂(101), with [10-1] along [11-1], in 86.1 Å² and 208 atoms; the film is strained by +4.7% and −3.3% in the plane and −0.5% along its normal", "values": {"valence_offset_eV": -1.89, "conduction_offset_eV": 1.22, "work_of_separation_J_per_m2": 0.66, "shortest_distance_across_A": 2.15, "interface_dipole_eV": -0.46, "alignment": "straddling (type I), with the lower conduction edge in AgGaTe₂ and the higher valence edge in AgGaTe₂"}, "standard_errors": {"valence_offset_eV": 0.07, "conduction_offset_eV": 0.07, "interface_dipole_eV": 0.02, "shortest_distance_across_A": 0.12}, "definitions": {"valence_offset_eV": "The film's valence edge less the substrate's.", "conduction_offset_eV": "The film's conduction edge less the substrate's.", "work_of_separation_J_per_m2": "The energy to part the interface into two relaxed slabs, with the film still strained.", "shortest_distance_across_A": "The shortest distance between an atom of the substrate and one of the film.", "interface_dipole_eV": "How far joining raises the film's levels against the substrate's, from where a common vacuum level puts them.", "standard_errors": "Rough allowances for tied endings, a field in a slab, charge in r²SCAN's bands or a semimetal's gap on the k-mesh. They aren't statistical, and leave out the method's own error."}, "search": ["the learned potential PET-MAD, with D3's dispersion, relaxed 64 placings of 4 pairs of endings, and has a work of separation of 0.62 J/m² for this one", "AgGaTe₂ ends, before relaxing and in one cell of its face, in Ag, Te at 0.7 Å, Ag at 1.4 Å, Te at 2.2 Å", "MgGeN₂ ends, before relaxing and in one cell of its face, in MgGeN₂, MgGeN₂ at 1.8 Å"], "other_endings": ["in the same DFT with AgGaTe₂ ending in Te, Ga at 0.6 Å, Te at 1.3 Å, Ga at 2.0 Å, which ranks 0.01 J/m² behind: valence offset −1.74 eV, conduction offset +1.37 eV, dipole −0.42 eV and work of separation 0.65 J/m², with a bare ionisation energy of 5.22 eV for AgGaTe₂ and N–Ga nearest across (its joined cell's furthest atom, of Ga, moved 0.77 Å)", "in the same DFT with MgGeN₂ ending in another arrangement of the same planes, which ranks 0.10 J/m² behind: valence offset −1.32 eV, conduction offset +1.79 eV, dipole +0.09 eV and work of separation 0.75 J/m², with a bare ionisation energy of 6.52 eV for MgGeN₂ and N–Te nearest across (its joined cell's furthest atom, of Ag, moved 1.81 Å; less sure, for a rearranged joined cell, a rearranged bare slab and the start of a reaction or of mixing)", "another pair of endings ties with the first, in this ranking or in the potential's alone, so its values could have come first"], "bonding": "shortest distance across 2.15 Å (N–Ag, the film's atom first); contacts within 1.17 times their covalent radii and 0.7 Å of both atoms' shortest: N–Ag 4.6 per nm² at 2.15–2.28 Å, Ge–Te 1.2 per nm² at 2.65 Å, Mg–Ag 2.3 per nm² at 2.74–2.84 Å", "structure": {"cell_A": [[-3.16, 6.811, 0.0], [-9.479, -6.811, 0.0], [0.0, 0.0, 56.0]], "symbols": "Te Ga Te Ga Te Ag Te Ag Te Ga Te Ga Te Ag Te Ag Te Ga Te Ga Te Ag Te Ag Te Ga Te Ga Te Ag Te Ag Te Ga Te Ga Te Ag Te Ag Te Ga Te Ga Te Ag Te Ag Te Ga Te Ga Te Ag Te Ag Te Ga Te Ga Te Ag Te Ag N Ge Mg N N Mg Ge N N Ge Mg N N Mg Ge N N Ge Mg N N Mg Ge N N Ge Mg N N Mg Ge N N Ge Mg N N Mg Ge N N Ge Mg N N Mg Ge N N Ge Mg N N Mg Ge N N Ge Mg N N Mg Ge N N Ge Mg N N Mg Ge N N Ge Mg N N Mg Ge N N Ge Mg N N Mg Ge N N Ge Mg N N Mg Ge N N Ge Mg N N Mg Ge N N Ge Mg N N Mg Ge N N Ge Mg N N Mg Ge N N Ge Mg N N Mg Ge N N Ge Mg N N Mg Ge N N Ge Mg N N Mg Ge N", "substrate_atoms": 64, "positions_from_the_learned_potential_A": [[-4.66, 1.26, 7.52], [-3.55, 3.21, 8.73], [-7.89, -1.32, 8.46], [-9.51, -6.21, 9.38], [-1.46, 2.74, 10.15], [-9.34, -1.85, 10.76], [-4.89, 0.06, 11.52], [-3.19, 2.13, 12.23], [-7.9, -2.54, 13.04], [-3.16, 6.29, 13.64], [-1.47, 1.55, 14.34], [-9.48, -3.19, 15.04], [-11.06, -1.17, 15.64], [-3.16, 0.95, 16.44], [-4.85, 3.02, 17.14], [-3.16, 5.09, 17.84], [-1.58, 0.4, 18.64], [-9.48, -4.4, 19.24], [-10.95, -2.33, 19.94], [-9.48, -0.26, 20.64], [-4.74, 1.76, 21.24], [-3.16, 3.88, 22.04], [-8.01, -0.86, 22.74], [-9.48, -5.6, 23.44], [-1.56, 3.29, 24.17], [-9.51, -1.49, 24.82], [-4.84, 0.56, 25.68], [-3.27, 2.63, 26.08], [-7.99, -2.14, 26.89], [-7.53, -0.19, 28.89], [-1.8, 1.59, 28.02], [-10.02, -2.65, 28.66], [-7.82, -5.55, 7.52], [-6.71, -3.6, 8.73], [-4.73, 5.49, 8.46], [-6.35, 0.6, 9.38], [-7.78, 2.74, 10.15], [-3.02, -1.85, 10.76], [-11.21, 0.06, 11.52], [-9.51, 2.13, 12.23], [-4.74, 4.28, 13.04], [-6.32, -0.52, 13.64], [-7.79, 1.55, 14.34], [-6.32, 3.62, 15.04], [-4.74, -1.17, 15.64], [-9.48, 0.95, 16.44], [-8.01, -3.79, 17.14], [-6.32, -1.72, 17.84], [-7.9, 0.4, 18.64], [-6.32, 2.41, 19.24], [-4.63, -2.33, 19.94], [-3.16, -0.26, 20.64], [-7.9, -5.05, 21.24], [-6.32, -2.93, 22.04], [-1.69, -0.86, 22.74], [-6.32, 1.21, 23.44], [-7.86, 3.41, 24.21], [-3.21, -1.32, 24.86], [-10.85, 0.67, 25.63], [-6.15, -4.07, 26.28], [-4.3, 5.04, 26.49], [-11.76, 0.28, 28.12], [-7.63, 2.53, 28.29], [-5.07, 3.58, 28.49], [-9.44, -0.82, 48.48], [-7.75, -0.94, 48.05], [-10.31, -2.63, 48.34], [-6.71, 0.5, 48.23], [-12.32, 0.2, 46.83], [-10.28, 0.0, 46.8], [-3.58, 5.32, 46.72], [-9.45, 1.92, 46.63], [-6.83, 0.76, 45.2], [-10.42, -2.6, 45.12], [-7.63, -1.17, 45.03], [-9.7, -0.9, 44.99], [-9.3, 1.64, 43.58], [-3.51, 5.25, 43.47], [-10.13, -0.0, 43.45], [-12.0, 0.29, 43.34], [-9.37, -0.84, 41.94], [-7.5, -1.14, 41.83], [-10.36, -2.7, 41.81], [-6.67, 0.51, 41.7], [-9.18, -6.59, 40.29], [-10.26, -0.03, 40.2], [-3.57, 5.33, 40.16], [-9.44, 1.9, 40.07], [-6.81, 0.76, 38.65], [-10.41, -2.61, 38.56], [-7.62, -1.16, 38.52], [-9.7, -0.91, 38.43], [-9.3, 1.64, 37.02], [-3.51, 5.25, 36.91], [-10.13, -0.0, 36.89], [-12.0, 0.29, 36.78], [-9.37, -0.84, 35.38], [-7.5, -1.14, 35.28], [-10.36, -2.7, 35.25], [-6.66, 0.51, 35.14], [-12.33, 0.22, 33.73], [-10.25, -0.01, 33.72], [-3.58, 5.33, 33.61], [-9.45, 1.91, 33.56], [-6.81, 0.83, 32.09], [-10.4, -2.65, 32.05], [-7.59, -1.1, 31.96], [-9.65, -0.96, 31.96], [-9.52, 1.64, 30.65], [-3.56, 5.1, 30.4], [-10.39, 0.1, 30.71], [-12.11, 0.12, 30.24], [-2.06, 1.45, 48.48], [-9.86, -5.48, 48.05], [-2.94, -0.36, 48.34], [-8.82, -4.04, 48.23], [-4.95, 2.47, 46.83], [-2.91, 2.27, 46.8], [-5.69, 0.78, 46.72], [-2.08, 4.19, 46.63], [-8.93, -3.78, 45.2], [-3.05, -0.33, 45.12], [-9.74, -5.71, 45.03], [-2.33, 1.37, 44.99], [-1.93, 3.91, 43.58], [-5.62, 0.71, 43.47], [-2.76, 2.27, 43.45], [-4.63, 2.56, 43.34], [-2.0, 1.43, 41.94], [-9.6, -5.68, 41.83], [-2.98, -0.43, 41.81], [-8.77, -4.03, 41.7], [-4.97, 2.49, 40.29], [-2.88, 2.24, 40.2], [-5.67, 0.79, 40.16], [-2.07, 4.17, 40.07], [-8.92, -3.78, 38.65], [-3.04, -0.34, 38.56], [-9.73, -5.7, 38.52], [-2.33, 1.36, 38.43], [-1.93, 3.91, 37.02], [-5.62, 0.71, 36.91], [-2.76, 2.27, 36.89], [-4.63, 2.56, 36.78], [-2.0, 1.43, 35.38], [-9.6, -5.68, 35.28], [-2.98, -0.43, 35.25], [-8.77, -4.03, 35.14], [-4.96, 2.5, 33.74], [-2.89, 2.21, 33.63], [-5.68, 0.81, 33.61], [-2.1, 4.15, 33.51], [-8.93, -3.81, 32.1], [-3.06, -0.36, 31.96], [-9.77, -5.73, 31.92], [-2.32, 1.33, 31.83], [-1.84, 3.92, 30.48], [-5.5, 0.85, 30.39], [-2.78, 2.32, 30.36], [-4.56, 2.68, 30.35], [-7.33, 3.72, 48.48], [-5.65, 3.6, 48.05], [-8.21, 1.91, 48.34], [-4.6, 5.04, 48.23], [-7.06, -2.08, 46.83], [-5.01, -2.27, 46.8], [-7.79, -3.77, 46.72], [-4.18, -0.35, 46.63], [-4.72, 5.31, 45.2], [-8.32, 1.94, 45.12], [-5.52, 3.37, 45.03], [-4.44, -3.17, 44.99], [-4.03, -0.63, 43.58], [-7.72, -3.83, 43.47], [-4.86, -2.27, 43.45], [-6.74, -1.98, 43.34], [-7.26, 3.7, 41.94], [-5.39, 3.4, 41.83], [-8.25, 1.84, 41.81], [-4.56, 5.05, 41.7], [-7.07, -2.05, 40.29], [-4.99, -2.3, 40.2], [-7.78, -3.75, 40.16], [-4.18, -0.37, 40.07], [-4.7, 5.3, 38.65], [-8.31, 1.93, 38.56], [-5.52, 3.38, 38.52], [-4.44, -3.18, 38.43], [-4.03, -0.63, 37.02], [-7.72, -3.83, 36.91], [-4.86, -2.27, 36.89], [-6.74, -1.98, 36.78], [-7.26, 3.7, 35.38], [-5.39, 3.4, 35.28], [-8.25, 1.84, 35.25], [-4.56, 5.05, 35.15], [-7.07, -2.04, 33.73], [-4.99, -2.29, 33.66], [-7.78, -3.75, 33.61], [-4.18, -0.35, 33.5], [-4.74, 5.31, 32.12], [-8.35, 1.94, 32.03], [-5.56, 3.4, 31.98], [-4.47, -3.18, 31.85], [-4.08, -0.65, 30.45], [-7.74, -3.7, 30.36], [-5.06, -2.16, 30.44], [-6.83, -1.89, 30.22]], "relaxed_positions_A": [[-4.66, 1.26, 7.52], [-3.55, 3.21, 8.73], [-7.89, -1.32, 8.46], [-9.51, -6.21, 9.38], [-1.46, 2.74, 10.15], [-9.34, -1.85, 10.76], [-4.89, 0.06, 11.52], [-3.19, 2.13, 12.23], [-7.9, -2.54, 13.04], [-3.16, 6.29, 13.64], [-1.47, 1.55, 14.34], [-9.48, -3.19, 15.04], [-11.06, -1.17, 15.64], [-3.16, 0.95, 16.44], [-4.85, 3.02, 17.14], [-3.16, 5.09, 17.84], [-1.58, 0.4, 18.64], [-9.48, -4.4, 19.24], [-10.95, -2.33, 19.94], [-9.48, -0.26, 20.64], [-4.74, 1.76, 21.24], [-3.16, 3.88, 22.04], [-8.01, -0.86, 22.74], [-9.48, -5.6, 23.44], [-1.56, 3.29, 24.17], [-9.52, -1.49, 24.81], [-4.84, 0.56, 25.68], [-3.28, 2.63, 26.08], [-7.99, -2.14, 26.86], [-7.52, -0.23, 28.86], [-1.78, 1.62, 27.99], [-10.04, -2.61, 28.65], [-7.82, -5.55, 7.52], [-6.71, -3.6, 8.73], [-4.73, 5.49, 8.46], [-6.35, 0.6, 9.38], [-7.78, 2.74, 10.15], [-3.02, -1.85, 10.76], [-11.21, 0.06, 11.52], [-9.51, 2.13, 12.23], [-4.74, 4.28, 13.04], [-6.32, -0.52, 13.64], [-7.79, 1.55, 14.34], [-6.32, 3.62, 15.04], [-4.74, -1.17, 15.64], [-9.48, 0.95, 16.44], [-8.01, -3.79, 17.14], [-6.32, -1.72, 17.84], [-7.9, 0.4, 18.64], [-6.32, 2.41, 19.24], [-4.63, -2.33, 19.94], [-3.16, -0.26, 20.64], [-7.9, -5.05, 21.24], [-6.32, -2.93, 22.04], [-1.69, -0.86, 22.74], [-6.32, 1.21, 23.44], [-7.85, 3.42, 24.21], [-3.21, -1.31, 24.87], [-10.84, 0.67, 25.62], [-6.14, -4.08, 26.27], [-4.31, 5.04, 26.51], [-11.76, 0.27, 28.1], [-7.64, 2.49, 28.26], [-5.15, 3.65, 28.54], [-9.43, -0.82, 48.49], [-7.75, -0.94, 48.05], [-10.31, -2.63, 48.35], [-6.71, 0.5, 48.23], [-12.32, 0.19, 46.83], [-10.28, 0.0, 46.8], [-3.58, 5.32, 46.73], [-9.45, 1.92, 46.63], [-6.82, 0.76, 45.21], [-10.42, -2.6, 45.12], [-7.63, -1.17, 45.03], [-9.7, -0.91, 45.0], [-9.3, 1.64, 43.58], [-3.51, 5.25, 43.48], [-10.13, -0.0, 43.45], [-12.0, 0.29, 43.35], [-9.37, -0.84, 41.94], [-7.49, -1.14, 41.84], [-10.35, -2.7, 41.81], [-6.66, 0.51, 41.71], [-9.18, -6.59, 40.3], [-10.25, -0.03, 40.21], [-3.56, 5.33, 40.17], [-9.44, 1.9, 40.08], [-6.81, 0.76, 38.66], [-10.41, -2.62, 38.56], [-7.62, -1.16, 38.52], [-9.7, -0.92, 38.44], [-9.3, 1.64, 37.03], [-3.51, 5.25, 36.92], [-10.13, -0.0, 36.89], [-12.0, 0.29, 36.79], [-9.37, -0.84, 35.39], [-7.49, -1.14, 35.28], [-10.35, -2.7, 35.25], [-6.66, 0.51, 35.15], [-12.32, 0.22, 33.73], [-10.25, -0.01, 33.71], [-3.58, 5.33, 33.61], [-9.44, 1.91, 33.57], [-6.81, 0.82, 32.09], [-10.4, -2.65, 32.05], [-7.59, -1.1, 31.96], [-9.65, -0.96, 31.96], [-9.53, 1.64, 30.66], [-3.56, 5.11, 30.38], [-10.38, 0.1, 30.7], [-12.09, 0.13, 30.25], [-2.06, 1.45, 48.49], [-9.86, -5.48, 48.05], [-2.94, -0.36, 48.35], [-8.81, -4.05, 48.23], [-4.95, 2.46, 46.83], [-2.9, 2.27, 46.8], [-5.68, 0.77, 46.73], [-2.08, 4.19, 46.63], [-8.93, -3.78, 45.21], [-3.05, -0.33, 45.12], [-9.73, -5.71, 45.03], [-2.33, 1.37, 45.0], [-1.92, 3.91, 43.58], [-5.61, 0.71, 43.48], [-2.75, 2.27, 43.45], [-4.63, 2.56, 43.35], [-1.99, 1.43, 41.94], [-9.6, -5.68, 41.84], [-2.98, -0.43, 41.81], [-8.77, -4.03, 41.71], [-4.96, 2.49, 40.3], [-2.88, 2.24, 40.21], [-5.67, 0.79, 40.17], [-2.07, 4.17, 40.08], [-8.91, -3.78, 38.66], [-3.04, -0.34, 38.56], [-9.73, -5.7, 38.52], [-2.33, 1.36, 38.44], [-1.92, 3.91, 37.03], [-5.61, 0.71, 36.92], [-2.75, 2.27, 36.89], [-4.63, 2.56, 36.79], [-1.99, 1.43, 35.39], [-9.6, -5.68, 35.28], [-2.98, -0.43, 35.25], [-8.77, -4.03, 35.15], [-4.96, 2.5, 33.74], [-2.89, 2.21, 33.63], [-5.67, 0.81, 33.61], [-2.09, 4.15, 33.52], [-8.92, -3.81, 32.1], [-3.05, -0.36, 31.96], [-9.75, -5.73, 31.91], [-2.3, 1.33, 31.83], [-1.84, 3.93, 30.47], [-5.51, 0.84, 30.37], [-2.78, 2.31, 30.34], [-4.56, 2.66, 30.35], [-7.33, 3.72, 48.49], [-5.64, 3.6, 48.05], [-8.2, 1.91, 48.35], [-4.6, 5.04, 48.23], [-7.05, -2.08, 46.83], [-5.01, -2.27, 46.8], [-7.79, -3.77, 46.73], [-4.18, -0.36, 46.63], [-4.72, 5.3, 45.21], [-8.31, 1.94, 45.12], [-5.52, 3.37, 45.03], [-4.43, -3.18, 45.0], [-4.03, -0.63, 43.58], [-7.72, -3.83, 43.48], [-4.86, -2.27, 43.45], [-6.73, -1.98, 43.35], [-7.26, 3.7, 41.94], [-5.39, 3.4, 41.84], [-8.25, 1.84, 41.81], [-4.56, 5.05, 41.71], [-7.07, -2.05, 40.3], [-4.99, -2.3, 40.21], [-7.78, -3.75, 40.17], [-4.17, -0.37, 40.08], [-4.7, 5.3, 38.66], [-8.3, 1.93, 38.56], [-5.51, 3.38, 38.52], [-4.43, -3.19, 38.44], [-4.03, -0.63, 37.03], [-7.72, -3.83, 36.92], [-4.86, -2.27, 36.89], [-6.73, -1.98, 36.79], [-7.26, 3.7, 35.39], [-5.39, 3.4, 35.28], [-8.25, 1.84, 35.25], [-4.55, 5.05, 35.15], [-7.06, -2.04, 33.73], [-4.99, -2.28, 33.66], [-7.78, -3.75, 33.61], [-4.18, -0.35, 33.5], [-4.73, 5.3, 32.12], [-8.33, 1.93, 32.03], [-5.55, 3.4, 31.97], [-4.46, -3.19, 31.86], [-4.08, -0.65, 30.45], [-7.75, -3.71, 30.35], [-5.05, -2.17, 30.45], [-6.82, -1.9, 30.23]], "largest_force_eV_per_A": 0.05}, "notes_on_the_results": {"warnings": ["The joined cell has rearranged, moving an atom of Ag in AgGaTe₂ by 1.7 Å, and another search could end elsewhere.", "Alone, the slab of AgGaTe₂ has rearranged, moving an atom of Ag by 1.3 Å. Its bare levels are that slab's, and the work is measured against it."]}, "run_times": ["structure search with the learned potential PET-MAD and D3 (208 atoms): 573 s on 16 vCPUs (AMD EPYC).", "r²SCAN+rVV10 potentials and edges of a bulk crystal in our DFT code, 2 runs (8 to 16 atoms): 8 to 9 s each on 16 vCPUs (AMD EPYC).", "HSE06 band edges of a bulk crystal in our DFT code, 2 runs (8 to 16 atoms): 13 to 14 s each on 16 vCPUs (AMD EPYC).", "r²SCAN+rVV10 relaxation of a slab in our DFT code, 7 runs (64 to 208 atoms): 102 to 1,296 s each on 16 vCPUs (AMD EPYC, Intel Xeon).", "r²SCAN+rVV10 single point of a slab in our DFT code, 7 runs (64 to 208 atoms): 60 to 501 s each on 16 vCPUs (AMD EPYC, Intel Xeon)."]}